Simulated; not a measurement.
{"formula": "Ca2Cu2ZrS5", "space_group": "C2/m", "property": "phonon spectrum", "method": {"name": "harmonic phonons by finite displacements in r²SCAN", "program": "The DFT code for the forces and phonopy 4.13 for the interpolation, with our own scripts for the force constants and sums", "known_error": "In our tests of r²SCAN on insulators without moments, the highest optical frequency at Γ, without any longitudinal shift, was typically 1.3% from the measured one (91 crystals) and the entropy at 298 K 1.2% (62), with nine in ten within about 6 and 4%, but one soft polar mode was 30% too low."}, "notes": ["The force constants are from frozen waves at 6 distinct wavevectors, on a superlattice that is at least 7 Å across. The softest waves were calculated again with more k-points.", "On a superlattice under 10 Å across the displacements may be off by 5% or more, since it has few of the long waves on which they rest.", "The sums over the modes are given whether or not the crystal survives to each temperature, and leave out anharmonicity and thermal expansion.", "An instability between the calculated wavevectors could be missed, as could a weak one to a uniform strain.", "The Debye temperature is that of a Debye spectrum with the same mean frequency, and can lie far from the usual one, which rests on the sound waves.", "The dispersion's lines are in the reciprocal axes of the conventional cell, and run from Γ up to the wave that doubles the primitive cell. A point with * is interpolated, which is least sure for the lowest branches, and can make a real mode imaginary. On a superlattice under 10 Å across, a low mode with * can be off by half or more, as one was in our test of HfVGe. Without the LO–TO splitting, its longitudinal modes may be too low at ζ = 0, and any interpolated point is less sure.", "Wavevectors q are in the reciprocal axes of the conventional cell.", "The remaining notes are on the crystal's structure and ground state.", "r²SCAN puts Cu's and Ag's filled d levels too high, so such a compound's gap is typically 0.6 to 1.1 eV too narrow, and can close."], "caution": "Some of these results are doubtful; see the notes after them.", "structure": {"cell": {"a": 12.559, "b": 3.772, "c": 9.126, "beta": 116.22}, "sites": [["Ca", "4i", 0.1669, 0, 0.7043], ["Cu", "4i", 0.4376, 0, 0.7042], ["Zr", "2a", 0, 0, 0], ["S", "2d", 0, 0.5, 0.5], ["S", "4i", 0.1658, 0, 0.2961], ["S", "4i", 0.3827, 0, 0.0649]], "relaxed_in": "r²SCAN", "starting_structure": "a guess, made by putting other elements into a structure that a learned potential had relaxed, and scaling its cell"}, "values": {"has_imaginary_modes": false, "highest_frequency_cm-1": 342, "optical_frequencies_at_gamma_cm-1": [63, 66, 77, 78, 98, 112, 120, 128, 135, 144, 146, 152, 189, 211, 217, 224, 225, 228, 257, 264, 268, 277, 295, 295, 296, 329, 332], "frequencies_at_zone_boundary_cm-1": {"q = (0, 0, 1/2)": [34, 44, 46, 58, 68, 81, 93, 98, 99, 111, 121, 138, 143, 147, 159, 190, 209, 212, 226, 245, 251, 264, 265, 271, 283, 294, 296, 318, 325, 340], "q = (1, 0, 0)": [38, 49, 57, 61, 79, 80, 88, 103, 110, 110, 120, 138, 146, 148, 152, 190, 205, 217, 219, 229, 236, 249, 262, 280, 294, 298, 304, 321, 331, 333], "q = (1, 0, 1/2)": [56, 57, 62, 65, 69, 74, 90, 95, 104, 110, 117, 149, 153, 153, 163, 169, 203, 210, 218, 237, 246, 253, 259, 287, 296, 297, 300, 315, 317, 336], "q = (1/2, 1/2, 1/2)": [68, 80, 87, 88, 91, 97, 99, 113, 117, 138, 139, 149, 162, 178, 201, 204, 228, 230, 233, 241, 242, 254, 261, 273, 282, 287, 314, 319, 338, 338], "q = (1/2, 1/2, 0)": [75, 76, 86, 92, 94, 94, 103, 110, 117, 136, 138, 149, 169, 175, 195, 211, 220, 227, 235, 241, 251, 258, 264, 272, 281, 286, 316, 317, 335, 341]}, "dispersion_cm-1": {"(ζ, 0, 0)": {"ζ = 0": [0, 0, 0, 63, 66, 77, 78, 98, 112, 120, 128, 135, 144, 146, 152, 189, 211, 217, 224, 225, 228, 257, 264, 268, 277, 295, 295, 296, 329, 332], "ζ = 1/2*": [39, 46, 58, 64, 68, 73, 77, 103, 105, 111, 124, 135, 143, 155, 160, 182, 208, 215, 221, 232, 239, 251, 263, 278, 290, 294, 298, 299, 330, 334], "ζ = 1": [38, 49, 57, 61, 79, 80, 88, 103, 110, 110, 120, 138, 146, 148, 152, 190, 205, 217, 219, 229, 236, 249, 262, 280, 294, 298, 304, 321, 331, 333]}, "(0, ζ, 0)": {"ζ = 0": [0, 0, 0, 63, 66, 77, 78, 98, 112, 120, 128, 135, 144, 146, 152, 189, 211, 217, 224, 225, 228, 257, 264, 268, 277, 295, 295, 296, 329, 332], "ζ = 1/2*": [72, 79, 86, 89, 95, 96, 101, 113, 114, 132, 138, 150, 165, 176, 201, 205, 225, 229, 235, 247, 249, 251, 266, 269, 284, 285, 316, 317, 335, 341], "ζ = 1": [38, 49, 57, 61, 79, 80, 88, 103, 110, 110, 120, 138, 146, 148, 152, 190, 205, 217, 219, 229, 236, 249, 262, 280, 294, 298, 304, 321, 331, 333]}, "(0, 0, ζ)": {"ζ = 0": [0, 0, 0, 63, 66, 77, 78, 98, 112, 120, 128, 135, 144, 146, 152, 189, 211, 217, 224, 225, 228, 257, 264, 268, 277, 295, 295, 296, 329, 332], "ζ = 1/4*": [22, 27, 46, 58, 63, 73, 91, 99, 111, 111, 124, 139, 140, 147, 156, 189, 210, 216, 225, 237, 240, 256, 264, 272, 279, 294, 296, 304, 326, 340], "ζ = 1/2": [34, 44, 46, 58, 68, 81, 93, 98, 99, 111, 121, 138, 143, 147, 159, 190, 209, 212, 226, 245, 251, 264, 265, 271, 283, 294, 296, 318, 325, 340]}}, "density_of_states": {"bin_width_cm-1": 20, "percent_of_modes": [0, 0, 2, 8, 12, 9, 5, 7, 5, 3, 6, 9, 8, 5, 7, 7, 6, 0]}, "mean_frequency_cm-1": 189, "mean_frequency_by_element_cm-1": {"Ca": 148, "Cu": 125, "Zr": 143, "S": 240}, "debye_temperature_of_the_mean_frequency_K": 363, "widest_gap_cm-1": 0, "zero_point_energy_meV_per_atom": 35.2, "vibrational_free_energy_meV_per_atom": {"50 K": 35, "100 K": 31, "200 K": 14, "298 K": -14, "600 K": -141, "1000 K": -368}, "vibrational_entropy_J_per_K_mol_atoms": {"50 K": 3.1, "100 K": 10.1, "200 K": 22.6, "298 K": 31.4, "600 K": 48.1, "1000 K": 60.7}, "isochoric_heat_capacity_J_per_K_mol_atoms": {"50 K": 6.4, "100 K": 14.3, "200 K": 21.0, "298 K": 23.0, "600 K": 24.4, "1000 K": 24.8}, "isochoric_specific_heat_at_298_K_J_per_g_K": 0.502, "mean_on_site_force_constant_N_per_m": {"Ca": 61, "Cu": 74, "Zr": 138, "S": 119}, "rms_displacement_along_one_axis_at_298_K_Å": {"Ca": 0.127, "Cu": 0.113, "Zr": 0.091, "S": 0.094}, "rms_displacement_along_one_axis_at_0_K_Å": {"Ca": 0.059, "Cu": 0.051, "Zr": 0.041, "S": 0.052}, "rms_displacement_by_axis_at_298_K_Å": {"Ca": {"a": 0.112, "b": 0.092, "c": 0.161}, "Cu": {"a": 0.11, "b": 0.114, "c": 0.105}, "Zr": {"a": 0.097, "b": 0.085, "c": 0.092}, "S": {"a": 0.095, "b": 0.089, "c": 0.098}}}, "ground_state": {"method": "r²SCAN", "program": "dft", "energy_above_hull_meV_per_atom": 11, "magnetic_order": "none"}, "notes_on_the_results": {"notes": ["With so small a gap the electrons are smeared by 0.15 eV, as a metal's are, which can put some of them across it.", "The band gap in r²SCAN is too small for Born charges, so the LO–TO splitting is left out near Γ, and the top of each band of modes may be too low. So may the highest frequency, and any gap between the bands may be too wide or not be real.", "The zone's boundary is listed only where a wave doubles the cell. The softest mode there has 40% of its kinetic energy on S, 30% on Cu and 30% on Ca. S moves furthest.", "The spectrum has no gap wider than 6 cm⁻¹."]}, "run_times": {"this_property": ["r²SCAN single point, 113 runs: from 14 s (10 atoms, 336 k-points) to 87 s (20 atoms, 384 k-points) on 16 vCPUs (AMD EPYC), summing to 72 min.", "phonopy, phonon spectrum and thermal properties from given force constants (10 atoms): 2 s on 4 vCPUs (AMD EPYC).", "phonopy, phonon density of states from given force constants (10 atoms): 1 s on 4 vCPUs (AMD EPYC).", "phonopy, phonon dispersion from given force constants (10 atoms): 1 s on 4 vCPUs (AMD EPYC).", "Together these used 19 vCPU-hours."]}}